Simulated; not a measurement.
{"formula": "CaGaSi", "space_group": "P6_3/mmc", "property": "Bader charges", "method": {"name": "r²SCAN, with Bader's analysis of the density", "program": "our DFT code", "known_error": "In our tests on over 100 crystals, our DFT code's and VASP's mean charges of an element differed by 0.01 e in the median, and by about 0.3 e at most, in perchlorates, where our DFT code's match a calculation with all the electrons."}, "notes": ["A Bader charge is not an oxidation state: in a salt it's usually smaller, and in an alloy it also counts how the atoms share the space.", "Our own script averages the atoms' charges, and gives any maximum of the density on a bond between two like atoms of a non-metal or metalloid to those atoms.", "Electrons between the atoms, as in an electride, count as an atom's unless the density has a maximum there."], "values": {"mean_charges_e": {"Ca": 1.37, "Ga": -0.48, "Si": -0.89}, "mean_basin_volumes_Å3": {"Ca": 14.5, "Ga": 23.0, "Si": 26.9}}, "structure": {"cell": {"a": 4.108, "c": 26.424}, "sites": [["Ca", "2a", 0, 0, 0], ["Ca", "4e", 0, 0, 0.1671], ["Ga", "2c", "1/3", "2/3", 0.25], ["Ga", "4f", "1/3", "2/3", 0.0915], ["Si", "2d", "1/3", "2/3", 0.75], ["Si", "4f", "1/3", "2/3", 0.5779]], "relaxed_in": "r²SCAN", "starting_structure": "a guess, made by putting other elements into another crystal's structure, and relaxing or resizing it with learned potentials"}, "ground_state": {"method": "r²SCAN", "program": "our DFT code", "energy_above_hull_meV_per_atom": 2, "magnetic_order": "none"}, "run_times": {"this_property": ["Our DFT code, r²SCAN single point with Bader charges (18 atoms, 288 k-points): 63 s on 4 vCPUs (Intel Xeon)."]}}